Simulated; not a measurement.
{"material": "amorphous Al₄₉Si₃₉La₁₂ oxide", "family": "silicate, aluminate and oxynitride glasses", "design": {"Al": 49, "Mg": 0, "Sr": 0, "La": 12, "Y": 0, "Sc": 0, "Ta": 0, "Ti": 0, "nitrogen": 0}, "nominal_atomic_percent": {"Al": 18.18, "Si": 14.47, "La": 4.45, "O": 62.89}, "method": "One small cell of this glass, which a learned potential quenched from the melt. r²SCAN in the DFT code relaxed the atoms without spin, in a cell whose volume the potential had set, and HSE06 was run on the result. A gap lies between a cell's highest filled and lowest empty levels at Γ, so tail and defect states count. The formation energy is from the elements' crystals and O₂ and N₂ molecules, with no correction. The quench is many orders of magnitude faster than any real melt's, and the glass has no hydrogen or pores, so a deposited film may be denser or lighter. This composition may crystallise or unmix when it is really melted.", "check_against_measurements": "None of these values has been checked against measurements.", "atoms_in_the_cell": {"Al": 15, "La": 3, "O": 51, "Si": 12}, "shows_crystalline_order": false, "formation_energy_ev_per_atom": -3.119, "r2scan_gap_ev": 4.856, "hse06_gap_ev": 6.029, "relaxation": {"converged": true, "steps": 8, "energy_change_ev": -0.072, "largest_force_left_ev_per_angstrom": 0.018}, "structure_from_the_learned_potential": {"cubic_cell_side_angstrom": 10.306, "positions_angstrom": {"Al": [[5.017, 6.453, 1.076], [2.276, 7.434, 1.947], [3.704, 0.389, 4.438], [7.864, 0.682, 1.391], [7.977, 5.967, 6.229], [0.195, 1.798, 7.807], [5.03, 3.354, 4.763], [9.417, 1.704, 4.626], [3.359, 6.354, 4.63], [9.915, 9.085, 8.056], [0.718, 6.463, 6.462], [2.441, 3.435, 4.148], [1.768, 4.381, 8.589], [9.957, 4.062, 5.992], [7.854, 6.02, 0.842]], "La": [[4.671, 10.023, 0.987], [1.264, 0.983, 1.797], [10.279, 5.47, 3.109]], "O": [[2.721, 5.838, 8.701], [6.855, 3.455, 8.777], [0.578, 1.435, 3.752], [3.772, 4.639, 4.516], [0.67, 4.898, 7.335], [5.41, 0.113, 4.711], [1.83, 2.571, 8.103], [4.387, 2.845, 8.683], [6.98, 5.926, 4.81], [9.307, 10.01, 1.304], [3.862, 7.782, 1.219], [6.946, 0.594, 10.214], [6.219, 8.962, 8.805], [1.035, 4.16, 4.822], [4.105, 4.987, 1.155], [7.125, 8.432, 4.14], [1.081, 8.656, 1.573], [3.285, 0.105, 2.728], [6.217, 3.297, 3.492], [6.609, 10.275, 2.406], [9.942, 2.259, 6.236], [3.017, 1.171, 0.009], [2.65, 9.889, 5.607], [8.135, 4.804, 2.164], [3.455, 0.589, 7.852], [9.626, 5.912, 5.416], [9.49, 2.769, 8.861], [4.75, 7.274, 4.246], [10.019, 8.419, 9.623], [8.817, 3.408, 4.252], [1.623, 5.912, 1.295], [6.337, 6.66, 2.241], [8.24, 2.229, 2.023], [2.685, 8.481, 7.995], [8.561, 5.135, 9.786], [7.447, 6.965, 7.544], [8.461, 4.452, 7.073], [2.123, 3.566, 2.412], [8.549, 10.184, 8.086], [6.236, 1.128, 7.763], [8.107, 0.566, 4.534], [0.099, 7.956, 6.903], [0.876, 0.1, 7.72], [1.962, 3.773, 10.203], [6.289, 6.652, 10.056], [5.628, 3.313, 6.374], [9.048, 7.234, 1.452], [4.85, 6.98, 7.777], [2.044, 6.871, 3.6], [3.618, 2.182, 4.575], [2.582, 6.615, 6.236]], "Si": [[7.065, 0.078, 8.662], [6.296, 7.048, 3.872], [6.248, 7.349, 8.513], [7.725, 3.436, 2.981], [8.396, 3.973, 8.692], [2.548, 4.557, 1.156], [2.402, 9.874, 7.178], [5.79, 2.696, 7.833], [6.812, 10.04, 4.048], [9.89, 8.521, 0.891], [3.141, 1.833, 8.835], [3.245, 6.982, 7.737]]}}, "structure_relaxed_by_dft": {"cubic_cell_side_angstrom": 10.306, "positions_angstrom": {"Al": [[5.013, 6.459, 1.1], [2.276, 7.462, 1.949], [3.705, 0.382, 4.433], [7.85, 0.677, 1.38], [7.972, 5.969, 6.243], [0.211, 1.802, 7.794], [5.035, 3.346, 4.757], [9.429, 1.703, 4.616], [3.367, 6.35, 4.632], [9.927, 9.066, 8.056], [0.728, 6.454, 6.47], [2.434, 3.439, 4.162], [1.747, 4.393, 8.625], [9.952, 4.073, 5.995], [7.853, 6.015, 0.848]], "La": [[4.666, 10.038, 0.954], [1.225, 0.992, 1.792], [10.303, 5.454, 3.108]], "O": [[2.707, 5.858, 8.728], [6.855, 3.419, 8.789], [0.613, 1.495, 3.754], [3.782, 4.636, 4.512], [0.65, 4.901, 7.368], [5.408, 0.114, 4.714], [1.842, 2.591, 8.109], [4.402, 2.808, 8.697], [6.964, 5.941, 4.836], [9.301, 10.014, 1.276], [3.865, 7.794, 1.212], [6.944, 0.596, 10.193], [6.2, 8.951, 8.812], [1.058, 4.208, 4.865], [4.076, 5.011, 1.198], [7.127, 8.443, 4.145], [1.06, 8.671, 1.606], [3.283, 0.112, 2.709], [6.233, 3.273, 3.489], [6.592, 10.283, 2.398], [9.959, 2.267, 6.226], [2.977, 1.139, 10.276], [2.632, 9.857, 5.581], [8.14, 4.797, 2.162], [3.456, 0.606, 7.784], [9.626, 5.916, 5.444], [9.489, 2.748, 8.854], [4.747, 7.29, 4.255], [10.067, 8.406, 9.624], [8.845, 3.412, 4.226], [1.593, 5.962, 1.271], [6.34, 6.66, 2.26], [8.258, 2.224, 2.003], [2.729, 8.486, 7.994], [8.552, 5.115, 9.787], [7.468, 6.968, 7.575], [8.443, 4.434, 7.073], [2.053, 3.655, 2.441], [8.54, 10.132, 8.082], [6.249, 1.1, 7.735], [8.111, 0.577, 4.504], [0.146, 7.972, 6.885], [0.884, 0.102, 7.729], [1.936, 3.788, 10.237], [6.281, 6.642, 10.067], [5.624, 3.29, 6.375], [9.043, 7.237, 1.436], [4.865, 6.94, 7.776], [2.063, 6.866, 3.598], [3.61, 2.177, 4.562], [2.591, 6.594, 6.249]], "Si": [[7.062, 0.058, 8.655], [6.295, 7.064, 3.89], [6.249, 7.341, 8.523], [7.739, 3.424, 2.968], [8.385, 3.951, 8.693], [2.517, 4.609, 1.173], [2.408, 9.856, 7.156], [5.795, 2.665, 7.829], [6.809, 10.047, 4.039], [9.892, 8.523, 0.885], [3.146, 1.809, 8.811], [3.254, 6.972, 7.739]]}}, "run_times": ["a learned potential's quench at 7 K/ps in LAMMPS, 4 melts to a run, 4 runs (399 to 404 atoms): 5,442 to 5,492 s each on 4 vCPUs (AMD EPYC).", "a learned potential's quench of 6 small cells in LAMMPS (81 atoms): 210 s on 4 vCPUs (AMD EPYC).", "r²SCAN relaxation, 6 runs (78 to 81 atoms): 26 to 59 s each on 16 vCPUs (AMD EPYC, Intel Xeon).", "r²SCAN single point, 6 runs (78 to 81 atoms): 5 to 16 s each on 16 vCPUs (AMD EPYC, Intel Xeon).", "HSE06 single point, 6 runs (78 to 81 atoms): 12 to 23 s each on 16 vCPUs (AMD EPYC)."]}